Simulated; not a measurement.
{"formula": "Zn2NiO4", "space_group": "Imma", "property": "magnetic ground state among collinear orders", "method": {"name": "r²SCAN", "program": "dft", "known_error": "On oxides and halides that come out as metals without a U in our tests, it told rightly whether a magnet has a net moment or is an antiferromagnet in 25 of 44, and gave moments to 32 of 38 that have no magnetic order. Its competing phases and elements may have used any of our builds. Put on one zero, their energies agreed within 0.13 meV per atom in nine of ten, but about one magnetic run in fifty ended in another state."}, "notes": ["The moments are spins alone, and a site's is that within a sphere whose radius is about 0.4 of its atom's shortest bond.", "The polarisation is averaged over about 0.1 eV.", "Moments that are too large can reverse the polarisation's sign, as they do in iron.", "In our tests r²SCAN made most magnetic metals' net moments too large, a few by over half. A weak moment can be several times too large, and even a large one may not be real.", "Without a U, r²SCAN can turn an insulating oxide or halide with moments into a metal."], "caution": "Some of these results are doubtful; see the notes after them.", "structure": {"cell": {"a": 5.752, "b": 5.781, "c": 8.505}, "sites": [["Zn", "4c", 0.25, 0.25, 0.25], ["Zn", "4e", 0, 0.25, 0.6441], ["Ni", "4a", 0, 0, 0], ["O", "8h", 0, 0.0133, 0.2191], ["O", "8i", 0.2187, 0.25, 0.9981]], "relaxed_in": "r²SCAN", "starting_structure": "a guess, made by putting other elements into another crystal's structure, and relaxing or resizing it with learned potentials"}, "values": {"magnetic_order": "ferromagnetic", "kind_of_order_is_decided_in_this_method": false, "net_moment_μB_per_formula_unit": 0.09, "magnetisation_T": 0.014, "site_moments_μB": {"Ni": 0.12}, "spin_polarisation_at_fermi_level_percent": 41, "list_of_orders": [{"order": "parallel spins", "energy_meV_per_magnetic_atom": 0}, {"order": "no moments", "energy_meV_per_magnetic_atom": 2.0}]}, "ground_state": {"method": "r²SCAN", "program": "dft", "energy_above_hull_meV_per_atom": 41}, "notes_on_the_results": {"notes": ["By their coarse meshes of k-points, the list's energies can be several meV off.", "The magnetic order is undecided, since the lowest states are too close to rank with confidence. The values are for one of them.", "No state is clearly lower than this one, of those found from seven collinear starts. The list's distances and energies, per Ni, are from rougher runs with fewer k-points, on the structure relaxed from parallel spins. With the two compared states relaxed and with the full k-points, the best other state lies 1.6 meV per Ni higher. One rougher run, whose opposed spins are slight within the atomic spheres, ended 0.8 meV per Ni above parallel spins, and isn't counted among the other states."]}}